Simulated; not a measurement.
{"material": "amorphous Mg₆₁Si₃₉ oxide", "family": "silicate, aluminate and oxynitride glasses", "design": {"Al": 0, "Mg": 61, "Sr": 0, "La": 0, "Y": 0, "Sc": 0, "Ta": 0, "Ti": 0, "nitrogen": 0}, "nominal_atomic_percent": {"Mg": 25.52, "Si": 16.32, "O": 58.16}, "method": "One small cell of this glass, which a learned potential quenched from the melt. r²SCAN in the DFT code relaxed the atoms without spin, in a cell whose volume the potential had set, and HSE06 was run on the result. A gap lies between a cell's highest filled and lowest empty levels at Γ, so tail and defect states count. The formation energy is from the elements' crystals and O₂ and N₂ molecules, with no correction. The quench is many orders of magnitude faster than any real melt's, and the glass has no hydrogen or pores, so a deposited film may be denser or lighter. This composition may crystallise or unmix when it is really melted.", "check_against_measurements": "None of these values has been checked against measurements.", "atoms_in_the_cell": {"Mg": 20, "O": 46, "Si": 13}, "shows_crystalline_order": false, "formation_energy_ev_per_atom": -2.906, "r2scan_gap_ev": 3.254, "hse06_gap_ev": 4.29, "relaxation": {"converged": true, "steps": 6, "energy_change_ev": -0.072, "largest_force_left_ev_per_angstrom": 0.049}, "structure_from_the_learned_potential": {"cubic_cell_side_angstrom": 9.87, "positions_angstrom": {"Mg": [[1.978, 0.814, 1.561], [4.798, 7.594, 0.588], [3.645, 2.6, 3.681], [7.201, 1.675, 9.219], [5.52, 0.052, 4.897], [9.448, 8.6, 4.816], [6.912, 6.907, 5.871], [0.267, 2.952, 3.517], [2.937, 7.836, 6.348], [4.462, 1.955, 6.765], [4.779, 3.459, 0.127], [9.243, 8.565, 1.484], [1.82, 5.784, 4.488], [2.388, 5.407, 8.488], [8.615, 1.234, 6.754], [2.204, 8.938, 9.244], [8.136, 5.522, 0.379], [1.277, 6.583, 1.276], [9.188, 4.368, 6.176], [7.237, 3.259, 2.056]], "O": [[1.591, 7.577, 8.066], [6.336, 4.577, 9.198], [4.758, 6.569, 2.432], [5.99, 2.043, 0.933], [6.457, 8.282, 7.807], [8.332, 0.149, 8.544], [0.613, 2.773, 8.791], [7.638, 0.338, 5.264], [9.788, 4.826, 4.172], [0.009, 2.591, 5.871], [4.054, 8.46, 8.894], [5.865, 8.072, 4.471], [1.803, 1.812, 4.18], [9.625, 6.905, 2.403], [8.857, 7.725, 7.241], [0.541, 0.123, 5.976], [3.294, 7.288, 4.484], [8.217, 7.586, 9.819], [5.341, 5.697, 4.981], [0.313, 5.017, 0.318], [3.16, 3.474, 8.839], [3.862, 1.01, 2.186], [2.374, 0.967, 9.444], [6.361, 0.612, 3.056], [8.264, 2.329, 3.427], [0.983, 7.3, 5.58], [3.577, 5.98, 6.985], [4.309, 3.961, 1.977], [2.356, 1.875, 6.93], [0.902, 2.608, 1.611], [8.29, 6.897, 4.551], [7.499, 2.75, 7.551], [0.546, 5.376, 7.314], [5.19, 3.888, 6.88], [8.962, 9.634, 3.089], [5.717, 9.226, 0.934], [2.229, 5.53, 2.622], [3.144, 4.25, 5.019], [7.49, 5.248, 6.815], [8.401, 3.099, 0.464], [4.811, 1.809, 4.948], [1.314, 8.716, 1.07], [4.335, 9.265, 6.487], [3.362, 6.04, 0.39], [5.443, 0.953, 8.22], [7.746, 5.143, 2.369]], "Si": [[7.984, 8.443, 8.459], [5.08, 9.261, 7.942], [5.385, 0.698, 1.718], [3.64, 5.41, 1.905], [8.793, 5.916, 3.377], [6.673, 4.146, 7.648], [1.253, 1.54, 5.689], [0.128, 3.38, 0.391], [4.794, 6.989, 4.052], [2.13, 2.257, 8.544], [0.453, 6.964, 7.083], [7.862, 0.79, 3.702], [4.246, 4.922, 5.965]]}}, "structure_relaxed_by_dft": {"cubic_cell_side_angstrom": 9.87, "positions_angstrom": {"Mg": [[2.013, 0.816, 1.561], [4.727, 7.615, 0.619], [3.655, 2.599, 3.705], [7.196, 1.688, 9.206], [5.536, 0.063, 4.89], [9.433, 8.626, 4.864], [6.9, 6.918, 5.868], [0.29, 2.964, 3.491], [2.946, 7.822, 6.357], [4.47, 1.935, 6.748], [4.766, 3.433, 0.135], [9.268, 8.549, 1.492], [1.815, 5.79, 4.492], [2.329, 5.402, 8.514], [8.624, 1.231, 6.747], [2.177, 8.951, 9.218], [8.203, 5.502, 0.395], [1.321, 6.589, 1.279], [9.161, 4.361, 6.167], [7.248, 3.264, 2.067]], "O": [[1.557, 7.543, 8.097], [6.303, 4.535, 9.191], [4.745, 6.557, 2.451], [6.022, 2.035, 0.937], [6.446, 8.278, 7.785], [8.316, 0.148, 8.541], [0.601, 2.738, 8.781], [7.685, 0.326, 5.243], [9.77, 4.832, 4.172], [9.865, 2.596, 5.866], [4.039, 8.452, 8.882], [5.854, 8.082, 4.454], [1.81, 1.828, 4.194], [9.633, 6.865, 2.369], [8.848, 7.744, 7.207], [0.56, 0.145, 6.002], [3.279, 7.272, 4.491], [8.233, 7.579, 9.797], [5.332, 5.724, 5.028], [0.41, 5.012, 0.285], [3.132, 3.487, 8.872], [3.884, 1.045, 2.203], [2.411, 0.969, 9.437], [6.389, 0.604, 3.056], [8.305, 2.307, 3.388], [0.977, 7.309, 5.588], [3.53, 5.963, 7.006], [4.322, 3.954, 1.981], [2.374, 1.892, 6.928], [0.92, 2.596, 1.585], [8.285, 6.919, 4.543], [7.49, 2.754, 7.541], [0.501, 5.377, 7.298], [5.158, 3.875, 6.884], [8.997, 9.62, 3.087], [5.678, 9.221, 0.951], [2.227, 5.494, 2.633], [3.142, 4.255, 5.011], [7.462, 5.252, 6.818], [8.421, 3.194, 0.455], [4.838, 1.813, 4.941], [1.343, 8.718, 1.072], [4.33, 9.275, 6.477], [3.34, 6.058, 0.417], [5.445, 0.94, 8.22], [7.732, 5.15, 2.379]], "Si": [[7.973, 8.44, 8.443], [5.06, 9.259, 7.93], [5.398, 0.703, 1.732], [3.635, 5.395, 1.911], [8.785, 5.927, 3.376], [6.644, 4.138, 7.639], [1.249, 1.567, 5.696], [0.16, 3.383, 0.371], [4.783, 6.991, 4.064], [2.132, 2.257, 8.542], [0.44, 6.964, 7.08], [7.894, 0.777, 3.682], [4.224, 4.925, 5.985]]}}, "run_times": ["a learned potential's quench at 7 K/ps in LAMMPS, 4 melts to a run, 4 runs (399 atoms): 5,058 to 5,168 s each on 4 vCPUs (Intel Xeon).", "a learned potential's quench of 6 small cells in LAMMPS (79 atoms): 340 s on 4 vCPUs (Intel Xeon).", "r²SCAN relaxation, 6 runs (79 to 81 atoms): 20 to 86 s each on 16 vCPUs (Intel Xeon).", "r²SCAN single point, 6 runs (79 to 81 atoms): 11 to 31 s each on 16 vCPUs (Intel Xeon).", "HSE06 single point, 6 runs (79 to 81 atoms): 48 to 131 s each on 16 vCPUs (Intel Xeon)."]}